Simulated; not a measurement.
{"formula": "Ca2NiPd3", "space_group": "R-3m", "property": "magnetic ground state among collinear orders", "method": {"name": "r²SCAN", "program": "dft", "known_error": "On metals of V to Ni other than oxides and halides in our tests, it told rightly whether a magnet has a net moment or is an antiferromagnet in 82 of 96, made strong magnets' net moments 14% too large on average, and gave moments to 13 of 22 that have no magnetic order. Its competing phases and elements may have used one too. Put on one zero, their energies agreed within 0.13 meV per atom in nine of ten, but about one magnetic run in fifty ended in another state."}, "notes": ["The moments are spins alone, and a site's is that within a sphere whose radius is about 0.4 of its atom's shortest bond.", "Moments that are too large can reverse the polarisation's sign, as they do in iron.", "In our tests r²SCAN made most magnetic metals' net moments too large, a few by over half. A weak moment can be several times too large, and even a large one may not be real."], "caution": "Some of these results are doubtful; see the notes after them.", "structure": {"cell": {"a": 5.444, "c": 12.503}, "sites": [["Ca", "6c", 0, 0, 0.3727], ["Ni", "3a", 0, 0, 0], ["Pd", "9d", 0.5, 0, 0.5]], "relaxed_in": "r²SCAN", "starting_structure": "a guess, made by putting other elements into another crystal's structure, and relaxing or resizing it with learned potentials"}, "values": {"magnetic_order": "ferromagnetic", "kind_of_order_is_decided_in_this_method": false, "net_moment_μB_per_formula_unit": 0.27, "magnetisation_T": 0.03, "site_moments_μB": {"Ni": 0.24, "Pd": 0.03}, "spin_polarisation_at_fermi_level_percent": -8, "list_of_orders": [{"order": "parallel spins", "energy_meV_per_magnetic_atom": -2.6}, {"order": "no moments", "energy_meV_per_magnetic_atom": 0}]}, "ground_state": {"method": "r²SCAN", "program": "dft", "energy_above_hull_meV_per_atom": 5}, "notes_on_the_results": {"notes": ["By their coarse meshes of k-points, the list's energies can be several meV off.", "The polarisation is averaged over about 0.1 eV, and is negative since it favours the minority spin.", "The magnetic order is undecided, since the lowest states are too close to rank with confidence. The values are for one of them. DFT often gives a metal weak moments that the real one lacks, so this one's may not be real.", "This is the lowest state found from six collinear starts. The list's distances and energies, per Ni, are from rougher runs with fewer k-points, on the structure relaxed from parallel spins. With the full k-points, and relaxed only where that promised a gain, the best other state lies 1.6 meV per Ni higher."]}}